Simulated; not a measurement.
{"property": "energy of slip along a plane", "host": "C", "host_structure": "diamond-cubic", "slip": "slip by 1/6[1 1 -2] on (1 1 1), in the glide set", "condition": "+3% of normal strain", "series": ["The slip by 1/6[1 1 -2] on (1 1 1), in the glide set in diamond-cubic C, by normal strain"], "definition": "It's the generalised stacking-fault energy: the excess over the perfect crystal, for each unit of area, as the crystal above a plane slips on that below. Its highest value is the unstable fault energy, and isn't a dislocation's Peierls barrier. On the straight path the atoms and the cell relax only along the normal. No atom relaxes along the vector, and the plane keeps its smallest cell, so a lower route may exist. The strain lies along the normal, with the plane's lattice held. Every functional's energy is at r²SCAN's constant normal stress, and counts the work done against that, which is most of the strain's effect, so their agreement on it says little.", "method": "r²SCAN, with plane waves and PAW, in a leaning periodic cell of 20 atoms with no vacuum, and one slip plane in its 21 Å. The learned potential PET-MAD mapped 77 shifts, up to 0.5 Å to either side of the straight path, in the unstrained neutral crystal. It found no route over 4% lower, and r²SCAN's top fell by under 2% when it was shaken and freed sideways. The plane waves faded out smoothly about a cutoff of 390 eV, with Gaussian smearing of 0.05 eV, and energies are taken to zero width. It was relaxed on 11×11×1 (generalised) k-points, and its energy is on 18×18×1 (generalised). The DFT code's search for lower electronic states ran on each final structure, and included magnetic ones. HSE06, PBEsol and LDA repeated the highest points and the end as single points on r²SCAN's structures, at 390, 390 and 390 eV. The structures were scaled by 0.998 for PBEsol and 0.992 for LDA, which brings the pure host to that functional's own volume. HSE06 took the coarser mesh, and its energies add r²SCAN's change from that to the finer one. There is no spin–orbit coupling, and no vibration or temperature. Neighbours are listed out to 1.88 Å, or to 1.22 times the nearest one's distance if that is more.", "known_errors": "The energy of slip hasn't been checked against measurements. Cells half as long again moved six curves' tops by 0.3% on average. A search on a wider grid, with about four times the points, found no lower unbroken path for any of 20 curves drawn at random. The effect of strain or of carriers hasn't been checked against measurements.", "geometry_r2SCAN": {"vector_in_the_printed_cells_ang": [1.259, 0.727, 0.0], "its_length_ang": 1.453, "gap_between_the_atomic_planes_ang": 0.528}, "straight_path": {"highest_energy_mJ_per_m2": {"r2SCAN": 5583, "HSE06": 5992, "PBEsol": 5309, "LDA": 5479}, "agreement": "The methods agree on the sign. They span 683, or 12% of their mean size.", "its_share_of_the_vector": 0.5, "steepest_slope_r2SCAN_GPa": 134.02, "curve_r2SCAN": {"share_of_the_vector": [0.1, 0.2, 0.3, 0.4, 0.5, 0.6, 0.7, 0.8, 0.9, 1.0], "energy_mJ_per_m2": [828, 2645, 4276, 5234, 5583, 5245, 4303, 2718, 933, 118], "restoring_stress_GPa": [103.3, 133.45, 86.96, 45.26, 0.0, -43.69, -86.15, -130.46, -101.69, 0.0], "expansion_along_the_normal_ang": [0.01, 0.02, 0.04, 0.06, 0.08, 0.08, 0.07, 0.06, 0.05, 0.05], "gap_on_the_mesh_eV": [3.28, 0.95, 0.3, 0.0, 0.0, 0.0, 0.18, 0.61, 3.3, 4.44], "shortest_distance_across_the_plane_ang": ["C–C 1.49", "C–C 1.46", "C–C 1.44", "C–C 1.43", "C–C 1.43", "C–C 1.43", "C–C 1.44", "C–C 1.46", "C–C 1.49", "C–C 1.55"]}, "at_the_highest_point_r2SCAN": {"on_the_coarser_mesh_mJ_per_m2": 5520, "nearest_inequivalent_atoms": [{"element": "C", "height_ang": -4.54, "neighbours_ang": "3 C at 1.547, 1 C at 1.588", "bader_charge_e": 0.0}, {"element": "C", "height_ang": -4.01, "neighbours_ang": "3 C at 1.547, 1 C at 1.585", "bader_charge_e": 0.0}, {"element": "C", "height_ang": -2.42, "neighbours_ang": "3 C at 1.549, 1 C at 1.585", "bader_charge_e": 0.0}, {"element": "C", "height_ang": -1.89, "neighbours_ang": "4 C at 1.549", "bader_charge_e": 0.02}, {"element": "C", "height_ang": -0.34, "neighbours_ang": "2 C at 1.428, 1 C at 1.549", "bader_charge_e": -0.02}], "cell_ang": [[2.517, 0.0, 0.0], [1.259, 2.18, 0.0], [-0.629, 1.09, 21.244]], "atoms_ang": ["C 1.259 0.727 0.267", "C 1.259 0.727 1.856", "C 2.517 1.453 2.384", "C 2.517 1.453 3.973", "C 1.259 2.180 4.501", "C 1.259 2.180 6.089", "C 1.259 0.727 6.618", "C 1.259 0.727 8.203", "C 2.517 1.453 8.739", "C 2.517 1.453 10.288", "C 1.888 2.543 10.962", "C 1.888 2.543 12.511", "C 1.888 1.090 13.047", "C 1.888 1.090 14.632", "C 0.629 1.817 15.161", "C 0.629 1.817 16.749", "C 1.888 2.543 17.278", "C 1.888 2.543 18.866", "C 1.888 1.090 19.395", "C 1.888 1.090 20.983"]}}, "energy_at_the_straight_path's_end_mJ_per_m2": {"r2SCAN": 118, "HSE06": 140, "PBEsol": 76.6, "LDA": 91.4}, "perfect_crystal_r2SCAN": {"space_group": "Fd-3m (227)", "unstrained_cell_to_which_the_indices_refer": {"a_ang": 3.56, "b_ang": 3.56, "c_ang": 3.56, "alpha": 90.0, "beta": 90.0, "gamma": 90.0}, "bulk_modulus_at_fixed_shape_and_sites_GPa": 452, "unstrained_gap_eV": 4.36, "stress_xx_yy_zz_GPa_tension_positive": [1.6, 1.6, 33.3], "atoms": [{"element": "C", "neighbours_ang": "3 C at 1.546, 1 C at 1.589", "bader_charge_e": 0.0}]}, "run_times": ["r²SCAN relaxation of the perfect crystal, in the DFT code (2 atoms): 6 s on 8 vCPUs (AMD EPYC).", "a search of paths of slip on the learned potential PET-MAD (12 atoms): 22 s on 16 vCPUs (AMD EPYC).", "r²SCAN single points of the perfect crystal, in the DFT code (20 atoms): 19 s on 8 vCPUs (AMD EPYC).", "r²SCAN relaxations and single points along a slip, in the DFT code, 2 runs (20 atoms): 52 to 985 s each on 16 vCPUs (AMD EPYC, Intel Xeon).", "HSE06 single points on r²SCAN's structures, in the DFT code (20 atoms): 235 s on 16 vCPUs (Intel Xeon).", "PBEsol search for the perfect crystal's volume, in the DFT code (2 atoms): 3 s on 8 vCPUs (AMD EPYC).", "PBEsol single points on r²SCAN's structures, in the DFT code (20 atoms): 80 s on 16 vCPUs (Intel Xeon).", "LDA search for the perfect crystal's volume, in the DFT code (2 atoms): 3 s on 8 vCPUs (AMD EPYC).", "LDA single points on r²SCAN's structures, in the DFT code (20 atoms): 81 s on 16 vCPUs (Intel Xeon)."]}